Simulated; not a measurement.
{"material": "Pmmn CuTe(001) on P2₁/c La₂SiO₅(10-1)", "family": "metals on semiconductors and insulators", "design": {"substrate": "La2SiO5", "film": "CuTe", "fit": 1}, "method": "One abrupt interface between two stoichiometric slabs in vacuum, at 0 K, with the film strained to the substrate. Indices are on the axes of each space group's standard setting. Each crystal was relaxed beforehand in r²SCAN+rVV10 in VASP. The learned potential PET-MAD ranked its faces and endings, and with D3 chose the arrangement, and but for magnetic metals and some other magnets set the film's thinning and inner displacements and each slab's far face, which DFT holds as they are. r²SCAN+rVV10 in our DFT code (PAW, 480 eV, dipole correction) relaxed up to 6 Å on each side of the interface, and the same atoms of each slab alone, for up to three pairs of endings. The values are those of the pair with the highest work of separation less the cost of its two cuts, which is the potential's less what the bare slabs gain in DFT. Band edges are those of the unstrained bulk crystals in HSE06, plus any spin–orbit shift from r²SCAN in VASP, lined up by the atoms' potentials in each slab's middle, and followed to the interface along any field there.", "check_against_measurements": {"summary": "The barriers were compared with published measurements on 249 pairs, whatever face was measured and with a pair's two barriers related by its measured gap, and were 0.45 eV off for electrons and 0.53 for holes (root mean square), with the largest misses on wide gaps. Their differences between two substrates under one metal beat predicting none, though for electrons only narrowly without the gaps of over 5 eV, but those between two metals on one substrate didn't: they were 0.44 eV off against 0.38, though 70% of those measured at 0.2 eV or more had the right sign. The works were compared with those of 62 pairs, mostly from liquid drops on ceramics or glass and then raised by 28% (the median by which the solid metals' calculated surface energies exceed their liquids' measured surface tensions), and were 0.76 J/m² too high on average, most of all on nitrides, SiC and diamond, and their differences were worse than predicting none (1.04 against 0.54 J/m²). The dipole is unchecked. Where two metals' barriers were calculated to differ by 0.65 eV or more, the measured difference was typically a third of that, so a ranking of metals is the calculation's, and may not hold in real contacts. The 25 electron barriers that were calculated at 0.6 eV or less, with 1.5 eV or more for holes, were 0.5 eV too low on average. About a fifth of the library was added after this comparison: most of its magnets, ordered alloys and semimetals, every crystal of over 24 atoms, and those with Pr, Nd or a noble gas. Eleven electron barriers with those metals, seven of them Cr's, were then 0.77 eV off, or 0.43 without Cr on BN, which was 2.2 eV too low. Three more were stopped unfinished.", "properties": {"electron barrier": {"bar": "missed, with an error in a change of substrate of 0.63 eV, against a bar of 0.40 and 1.31 for predicting no change", "least_change_taken_as_resolved": "0.65 eV"}, "hole barrier": {"bar": "missed, with an error in a change of substrate of 0.80 eV, against a bar of 0.40 and 1.71 for predicting no change", "least_change_taken_as_resolved": "0.8 eV"}}, "failed": {"a barrier's change between two metals on one substrate": "an error of 0.44 eV, against a bar of 0.40 and 0.38 for predicting no change", "work of separation": "an error in a change of 1.04 J/m², against a bar of 0.45 and 0.54 for predicting no change"}}, "warnings": ["Only those faces of La₂SiO₅ that have small cells were tried, so it may have one of lower energy.", "Nothing tests how far the two crystals would react in time, or whether this interface could be grown. Other faces, endings or oxygen contents can give very different values."], "caution": "Some of these results are doubtful; see the notes after them.", "substrate": {"formula": "La2SiO5", "space_group": "P2_1/c", "lattice_lengths_A": [9.279, 7.502, 7.012], "face": "(10-1)", "cells_in_the_ending": 1, "outer_planes_before_relaxing": "O₂, O₃ at 0.4 Å, La₂Si at 1.0 Å, La₂Si at 1.3 Å", "on_the_relaxed_bare_face": "each element's outermost atom lies at a depth of 0.0 Å for O, 0.9 Å for La and 1.0 Å for Si", "hse06_gap_eV": 6.24, "r2scan_rvv10_gap_without_spin_orbit_coupling_eV": 5.07, "spin_orbit_coupling_included": true, "bare_ionisation_energy_eV": 6.96, "bare_electron_affinity_eV": 0.72}, "film": {"formula": "CuTe", "space_group": "Pmmn", "lattice_lengths_A": [3.195, 3.984, 7.101], "face": "(001)", "cells_in_the_ending": 1, "outer_planes_before_relaxing": "Te, Cu at 1.7 Å, Cu at 2.2 Å", "on_the_relaxed_bare_face": "each element's outermost atom lies at a depth of 0.0 Å for Te and 1.7 Å for Cu", "note": "The lattice lengths are the unstrained crystal's, and the bare levels the strained film's.", "bare_work_function_eV": 4.49}, "fit": "12 cells of CuTe(001) on 2 of La₂SiO₅(10-1), with [100] along [111], in 145.3 Å² and 288 atoms; the film is strained by −0.8% and −4.2% in the plane and +2.5% along its normal", "values": {"electron_barrier_eV": 3.84, "hole_barrier_eV": 2.4, "work_of_separation_J_per_m2": 0.34, "shortest_distance_across_A": 3.0, "interface_dipole_eV": -0.07}, "standard_errors": {}, "definitions": {"electron_barrier_eV": "The substrate's conduction edge less the Fermi level.", "hole_barrier_eV": "The Fermi level less the substrate's valence edge.", "work_of_separation_J_per_m2": "The energy to part the interface into two relaxed slabs, with the film still strained.", "shortest_distance_across_A": "The shortest distance between an atom of the substrate and one of the film.", "interface_dipole_eV": "How far joining raises the film's levels against the substrate's, from where a common vacuum level puts them."}, "search": ["the learned potential PET-MAD, with D3's dispersion, relaxed 32 placings, and has a work of separation of 0.41 J/m² for this one", "La₂SiO₅ ends, before relaxing and in one cell of its face, in O₂, O₃ at 0.4 Å, La₂Si at 1.0 Å, La₂Si at 1.3 Å", "CuTe ends, before relaxing and in one cell of its face, in Te, Cu at 1.7 Å, Cu at 2.2 Å"], "other_endings": [], "bonding": "shortest distance across 3.00 Å (Te–O, the film's atom first); contacts within 1.17 times their covalent radii and 0.7 Å of both atoms' shortest: Te–La 2.1 per nm² at 3.60–4.03 Å", "structure": {"cell_A": [[7.502, 9.682, 0.0], [-7.502, 9.682, 0.0], [0.0, 0.0, 44.8]], "symbols": "O O O O O La La Si Si La La O O O O O O O O O O La La Si Si La La O O O O O O O O O O La La Si Si La La O O O O O O O O O O La La Si Si La La O O O O O O O O O O La La Si Si La La O O O O O O O O O O La La Si Si La La O O O O O O O O O O La La Si Si La La O O O O O O O O O O La La Si Si La La O O O O O O O O O O La La Si Si La La O O O O O O O O O O La La Si Si La La O O O O O O O O O O La La Si Si La La O O O O O O O O O O La La Si Si La La O O O O O Te Cu Cu Te Te Cu Cu Te Te Cu Cu Te Te Cu Cu Te Te Cu Cu Te Te Cu Cu Te Te Cu Cu Te Te Cu Cu Te Te Cu Cu Te Te Cu Cu Te Te Cu Cu Te Te Cu Cu Te Te Cu Cu Te Te Cu Cu Te Te Cu Cu Te Te Cu Cu Te Te Cu Cu Te Te Cu Cu Te Te Cu Cu Te Te Cu Cu Te Te Cu Cu Te Te Cu Cu Te Te Cu Cu Te Te Cu Cu Te", "substrate_atoms": 192, "positions_from_the_learned_potential_A": [[0.63, 5.78, 6.59], [-3.57, 12.01, 6.86], [2.77, 9.48, 7.01], [-1.84, 14.14, 7.14], [6.58, 9.47, 7.24], [2.7, 4.43, 7.43], [0.91, 8.07, 7.51], [-0.51, 14.91, 7.63], [-4.39, 10.9, 7.72], [4.74, 8.19, 7.92], [-1.31, 11.77, 7.9], [2.89, 6.65, 8.21], [-5.67, 11.68, 8.32], [-0.93, 16.27, 8.48], [0.35, 4.16, 8.53], [-3.24, 10.45, 8.84], [3.22, 4.27, 9.71], [-0.32, 10.56, 10.01], [0.99, 8.15, 10.01], [-1.89, 12.68, 10.18], [4.7, 7.98, 10.27], [1.1, 2.95, 10.52], [2.81, 6.58, 10.65], [-3.17, 13.41, 10.8], [0.56, 9.49, 10.87], [-0.93, 16.3, 11.01], [-2.6, 10.26, 11.14], [0.97, 5.25, 11.42], [-5.66, 10.23, 11.5], [-2.76, 14.76, 11.63], [-4.03, 12.35, 11.7], [-0.53, 18.6, 11.96], [0.53, 2.81, 12.9], [4.03, 9.06, 13.16], [2.76, 6.65, 13.23], [-1.86, 11.17, 13.36], [-0.95, 16.17, 13.45], [-4.91, 11.18, 13.73], [0.94, 5.1, 13.85], [-0.58, 11.94, 13.98], [3.17, 8.0, 14.07], [-2.82, 14.84, 14.2], [6.35, 8.77, 14.31], [2.8, 3.77, 14.6], [1.89, 8.77, 14.68], [-0.99, 13.29, 14.82], [0.28, 1.21, 14.89], [4.28, 7.45, 15.15], [-4.28, 11.03, 16.08], [-0.28, 17.27, 16.34], [0.99, 5.19, 16.41], [-1.89, 9.71, 16.55], [-2.8, 14.71, 16.63], [-6.35, 9.71, 16.92], [2.82, 3.64, 17.03], [-3.17, 10.48, 17.16], [0.58, 6.54, 17.25], [-0.94, 13.38, 17.38], [4.91, 7.3, 17.5], [0.95, 2.31, 17.79], [1.86, 7.31, 17.87], [-2.76, 11.83, 18.0], [3.47, 9.42, 18.07], [-0.53, 15.67, 18.33], [0.53, 9.56, 19.27], [4.03, 6.09, 19.5], [2.77, 3.7, 19.59], [5.64, 8.27, 19.71], [-0.96, 13.2, 19.79], [2.6, 8.23, 20.1], [0.95, 2.15, 20.22], [6.94, 8.98, 20.35], [3.17, 5.06, 20.42], [-2.8, 11.88, 20.6], [-1.12, 15.49, 20.72], [-4.68, 10.46, 20.95], [1.89, 5.82, 21.03], [-0.98, 10.32, 21.22], [0.32, 7.91, 21.21], [-3.23, 14.2, 21.52], [3.27, 8.04, 22.37], [-0.37, 14.27, 22.61], [1.01, 2.2, 22.7], [-1.79, 16.47, 22.87], [-2.89, 11.77, 23.0], [1.36, 6.74, 23.35], [-4.72, 10.25, 23.34], [4.44, 7.57, 23.46], [0.65, 3.57, 23.54], [-0.92, 10.39, 23.77], [-2.81, 14.0, 23.85], [0.98, 9.01, 23.97], [2.0, 4.31, 24.0], [4.8, 9.0, 24.14], [3.59, 6.5, 24.34], [-0.73, 12.68, 24.58], [0.63, 15.47, 6.59], [3.93, 12.01, 6.86], [-4.74, 9.48, 7.01], [-1.84, 4.46, 7.14], [-0.92, 9.47, 7.24], [2.7, 14.11, 7.43], [0.91, 17.75, 7.51], [-0.51, 5.23, 7.63], [3.11, 10.9, 7.72], [-2.77, 8.19, 7.92], [-1.31, 2.09, 7.9], [-4.62, 6.65, 8.21], [1.83, 11.68, 8.32], [-0.93, 6.59, 8.48], [0.35, 13.84, 8.53], [4.26, 10.45, 8.84], [3.22, 13.95, 9.71], [-0.32, 0.87, 10.01], [0.99, 17.84, 10.01], [-1.89, 2.99, 10.18], [-2.8, 7.98, 10.27], [1.1, 12.64, 10.52], [-4.69, 6.58, 10.65], [4.33, 13.41, 10.8], [-6.94, 9.49, 10.87], [-0.93, 6.62, 11.01], [4.9, 10.26, 11.14], [0.97, 14.93, 11.42], [1.84, 10.23, 11.5], [-2.76, 5.08, 11.63], [3.47, 12.35, 11.7], [-0.53, 8.92, 11.96], [0.53, 12.5, 12.9], [-3.47, 9.06, 13.16], [-4.74, 6.65, 13.23], [5.65, 11.17, 13.36], [-0.95, 6.49, 13.45], [2.6, 11.18, 13.73], [0.94, 14.78, 13.85], [-0.58, 2.26, 13.98], [-4.34, 8.0, 14.07], [-2.82, 5.16, 14.2], [-1.15, 8.77, 14.31], [2.8, 13.45, 14.6], [-5.61, 8.77, 14.68], [-0.99, 3.61, 14.82], [0.28, 10.89, 14.89], [-3.22, 7.45, 15.15], [3.22, 11.03, 16.08], [-0.28, 7.59, 16.34], [0.99, 14.87, 16.41], [5.61, 9.71, 16.55], [-2.8, 5.03, 16.63], [1.15, 9.71, 16.92], [2.82, 13.32, 17.03], [4.34, 10.48, 17.16], [0.58, 16.22, 17.25], [-0.94, 3.7, 17.38], [-2.6, 7.3, 17.5], [0.95, 11.99, 17.79], [-5.65, 7.31, 17.87], [4.74, 11.83, 18.0], [-4.03, 9.42, 18.07], [-0.53, 5.98, 18.33], [-6.97, 9.56, 19.27], [-3.46, 6.08, 19.52], [2.82, 13.36, 19.62], [-1.83, 8.24, 19.72], [-0.94, 3.53, 19.81], [-4.91, 8.2, 20.09], [0.94, 11.86, 20.25], [-0.56, 8.99, 20.36], [3.21, 14.72, 20.46], [4.72, 11.88, 20.62], [-1.06, 5.82, 20.71], [2.81, 10.51, 21.0], [1.92, 15.44, 21.07], [6.54, 10.3, 21.25], [0.32, 17.55, 21.16], [-3.17, 4.51, 21.55], [-4.24, 7.99, 22.35], [-0.23, 4.65, 22.66], [0.94, 11.88, 22.78], [-1.8, 6.74, 22.89], [4.69, 11.84, 23.06], [1.28, 16.34, 23.32], [2.79, 10.32, 23.39], [-3.1, 7.52, 23.45], [0.45, 13.24, 23.59], [6.63, 10.43, 23.78], [-2.57, 4.37, 23.84], [-6.57, 8.97, 23.9], [1.71, 14.05, 24.15], [-2.75, 8.94, 24.17], [-3.93, 6.41, 24.29], [-0.48, 3.04, 24.59], [-0.37, 7.38, 38.21], [1.2, 6.18, 36.55], [0.58, 8.61, 35.93], [2.13, 7.39, 34.28], [-0.36, 7.38, 31.17], [1.17, 6.12, 29.49], [0.58, 8.58, 28.94], [2.05, 7.34, 27.24], [2.75, 4.96, 38.21], [-3.18, 13.44, 36.55], [3.71, 6.19, 35.93], [-2.25, 14.65, 34.28], [2.77, 4.93, 31.11], [-3.2, 13.4, 29.43], [3.7, 6.21, 28.88], [-2.21, 14.71, 27.24], [-2.25, 4.96, 38.21], [-0.68, 3.76, 36.55], [-1.29, 6.19, 35.93], [0.25, 4.97, 34.28], [-2.24, 4.96, 31.19], [-0.63, 3.8, 29.53], [-1.3, 6.16, 28.9], [0.19, 4.91, 27.21], [0.88, 2.54, 38.21], [-5.05, 11.02, 36.55], [1.83, 3.77, 35.93], [-4.12, 12.23, 34.28], [0.9, 2.51, 31.12], [-5.06, 10.98, 29.44], [1.82, 3.71, 28.81], [-4.06, 12.25, 27.14], [-3.5, 9.8, 38.21], [-1.93, 8.6, 36.55], [-2.54, 11.03, 35.93], [-1.0, 9.81, 34.28], [-3.46, 9.86, 31.13], [-1.98, 8.53, 29.51], [-2.55, 11.0, 28.86], [-0.92, 9.83, 27.26], [3.38, 12.22, 38.21], [4.95, 11.02, 36.55], [4.33, 13.45, 35.93], [-1.62, 2.55, 34.28], [3.37, 12.23, 31.21], [4.95, 11.04, 29.53], [4.32, 13.46, 28.97], [-1.72, 2.5, 27.28], [6.5, 9.8, 38.21], [0.57, 18.28, 36.55], [-0.04, 1.35, 35.93], [-6.0, 9.81, 34.28], [6.51, 9.78, 31.12], [0.55, 18.27, 29.44], [-0.04, 1.35, 28.86], [-5.97, 9.85, 27.16], [-5.38, 7.38, 38.21], [-3.8, 6.18, 36.55], [-4.42, 8.61, 35.93], [-2.87, 7.39, 34.28], [-5.35, 7.45, 31.12], [-3.78, 6.19, 29.51], [-4.44, 8.58, 28.83], [-2.8, 7.4, 27.23], [1.5, 9.8, 38.21], [3.08, 8.6, 36.55], [2.46, 11.03, 35.93], [4.0, 9.81, 34.28], [1.48, 9.81, 31.18], [3.11, 8.66, 29.52], [2.46, 11.07, 28.94], [3.87, 9.77, 27.22], [4.63, 7.38, 38.21], [-1.3, 15.86, 36.55], [5.58, 8.61, 35.93], [-0.37, 17.07, 34.28], [4.62, 7.37, 31.12], [-1.23, 15.98, 29.45], [5.58, 8.65, 28.8], [-0.33, 17.12, 27.12], [0.25, 14.65, 38.21], [1.82, 13.44, 36.55], [1.21, 15.87, 35.93], [2.75, 14.65, 34.28], [0.27, 14.71, 31.13], [1.84, 13.46, 29.52], [1.22, 15.9, 28.83], [2.83, 14.67, 27.24], [-1.62, 12.22, 38.21], [-0.05, 11.02, 36.55], [-0.67, 13.45, 35.93], [0.88, 12.23, 34.28], [-1.6, 12.29, 31.11], [-0.02, 11.08, 29.49], [-0.63, 13.5, 28.86], [0.96, 12.27, 27.22]], "relaxed_positions_A": [[0.63, 5.78, 6.59], [-3.57, 12.01, 6.86], [2.77, 9.48, 7.01], [-1.84, 14.14, 7.14], [6.58, 9.47, 7.24], [2.7, 4.43, 7.43], [0.91, 8.07, 7.51], [-0.51, 14.91, 7.63], [-4.39, 10.9, 7.72], [4.74, 8.19, 7.92], [-1.31, 11.77, 7.9], [2.89, 6.65, 8.21], [-5.67, 11.68, 8.32], [-0.93, 16.27, 8.48], [0.35, 4.16, 8.53], [-3.24, 10.45, 8.84], [3.22, 4.27, 9.71], [-0.32, 10.56, 10.01], [0.99, 8.15, 10.01], [-1.89, 12.68, 10.18], [4.7, 7.98, 10.27], [1.1, 2.95, 10.52], [2.81, 6.58, 10.65], [-3.17, 13.41, 10.8], [0.56, 9.49, 10.87], [-0.93, 16.3, 11.01], [-2.6, 10.26, 11.14], [0.97, 5.25, 11.42], [-5.66, 10.23, 11.5], [-2.76, 14.76, 11.63], [-4.03, 12.35, 11.7], [-0.53, 18.6, 11.96], [0.53, 2.81, 12.9], [4.03, 9.06, 13.16], [2.76, 6.65, 13.23], [-1.86, 11.17, 13.36], [-0.95, 16.17, 13.45], [-4.91, 11.18, 13.73], [0.94, 5.1, 13.85], [-0.58, 11.94, 13.98], [3.17, 8.0, 14.07], [-2.82, 14.84, 14.2], [6.35, 8.77, 14.31], [2.8, 3.77, 14.6], [1.89, 8.77, 14.68], [-0.99, 13.29, 14.82], [0.28, 1.21, 14.89], [4.28, 7.45, 15.15], [-4.28, 11.03, 16.08], [-0.28, 17.27, 16.34], [0.99, 5.19, 16.41], [-1.89, 9.71, 16.55], [-2.8, 14.71, 16.63], [-6.35, 9.71, 16.92], [2.82, 3.64, 17.03], [-3.17, 10.48, 17.16], [0.58, 6.54, 17.25], [-0.94, 13.38, 17.38], [4.91, 7.3, 17.5], [0.95, 2.31, 17.79], [1.86, 7.31, 17.87], [-2.76, 11.83, 18.0], [3.47, 9.42, 18.07], [-0.53, 15.67, 18.33], [0.53, 9.56, 19.27], [4.01, 6.11, 19.52], [2.76, 3.7, 19.6], [5.63, 8.25, 19.74], [-0.95, 13.21, 19.8], [2.6, 8.23, 20.09], [0.95, 2.14, 20.2], [6.93, 8.98, 20.35], [3.15, 5.06, 20.43], [-2.81, 11.9, 20.57], [-1.14, 15.51, 20.71], [-4.67, 10.45, 20.96], [1.88, 5.82, 21.04], [-0.98, 10.33, 21.23], [0.33, 7.93, 21.23], [-3.24, 14.2, 21.52], [3.27, 8.04, 22.4], [-0.39, 14.27, 22.64], [1.01, 2.2, 22.69], [-1.8, 16.46, 22.94], [-2.91, 11.77, 23.0], [1.33, 6.75, 23.33], [-4.7, 10.24, 23.3], [4.42, 7.57, 23.52], [0.67, 3.55, 23.56], [-0.92, 10.4, 23.73], [-2.81, 14.02, 23.82], [0.95, 9.02, 24.0], [2.02, 4.28, 24.05], [4.78, 9.0, 24.22], [3.57, 6.51, 24.4], [-0.75, 12.68, 24.63], [0.63, 15.47, 6.59], [3.93, 12.01, 6.86], [-4.74, 9.48, 7.01], [-1.84, 4.46, 7.14], [-0.92, 9.47, 7.24], [2.7, 14.11, 7.43], [0.91, 17.75, 7.51], [-0.51, 5.23, 7.63], [3.11, 10.9, 7.72], [-2.77, 8.19, 7.92], [-1.31, 2.09, 7.9], [-4.62, 6.65, 8.21], [1.83, 11.68, 8.32], [-0.93, 6.59, 8.48], [0.35, 13.84, 8.53], [4.26, 10.45, 8.84], [3.22, 13.95, 9.71], [-0.32, 0.87, 10.01], [0.99, 17.84, 10.01], [-1.89, 2.99, 10.18], [-2.8, 7.98, 10.27], [1.1, 12.64, 10.52], [-4.69, 6.58, 10.65], [4.33, 13.41, 10.8], [-6.94, 9.49, 10.87], [-0.93, 6.62, 11.01], [4.9, 10.26, 11.14], [0.97, 14.93, 11.42], [1.84, 10.23, 11.5], [-2.76, 5.08, 11.63], [3.47, 12.35, 11.7], [-0.53, 8.92, 11.96], [0.53, 12.5, 12.9], [-3.47, 9.06, 13.16], [-4.74, 6.65, 13.23], [5.65, 11.17, 13.36], [-0.95, 6.49, 13.45], [2.6, 11.18, 13.73], [0.94, 14.78, 13.85], [-0.58, 2.26, 13.98], [-4.34, 8.0, 14.07], [-2.82, 5.16, 14.2], [-1.15, 8.77, 14.31], [2.8, 13.45, 14.6], [-5.61, 8.77, 14.68], [-0.99, 3.61, 14.82], [0.28, 10.89, 14.89], [-3.22, 7.45, 15.15], [3.22, 11.03, 16.08], [-0.28, 7.59, 16.34], [0.99, 14.87, 16.41], [5.61, 9.71, 16.55], [-2.8, 5.03, 16.63], [1.15, 9.71, 16.92], [2.82, 13.32, 17.03], [4.34, 10.48, 17.16], [0.58, 16.22, 17.25], [-0.94, 3.7, 17.38], [-2.6, 7.3, 17.5], [0.95, 11.99, 17.79], [-5.65, 7.31, 17.87], [4.74, 11.83, 18.0], [-4.03, 9.42, 18.07], [-0.53, 5.98, 18.33], [-6.97, 9.56, 19.27], [-3.46, 6.09, 19.54], [2.81, 13.36, 19.64], [-1.84, 8.23, 19.75], [-0.94, 3.54, 19.83], [-4.91, 8.19, 20.08], [0.93, 11.86, 20.24], [-0.56, 8.99, 20.36], [3.2, 14.73, 20.46], [4.71, 11.9, 20.59], [-1.07, 5.84, 20.7], [2.82, 10.52, 21.0], [1.91, 15.45, 21.09], [6.52, 10.3, 21.24], [0.31, 17.56, 21.19], [-3.17, 4.52, 21.55], [-4.22, 7.98, 22.38], [-0.23, 4.66, 22.72], [0.95, 11.91, 22.82], [-1.76, 6.76, 22.95], [4.67, 11.84, 23.08], [1.29, 16.35, 23.32], [2.8, 10.32, 23.35], [-3.08, 7.52, 23.5], [0.43, 13.26, 23.63], [6.63, 10.4, 23.73], [-2.52, 4.38, 23.83], [-6.57, 8.97, 23.96], [1.65, 14.09, 24.25], [-2.75, 8.94, 24.23], [-3.9, 6.39, 24.35], [-0.45, 3.0, 24.63], [-0.37, 7.41, 38.33], [1.21, 6.2, 36.66], [0.59, 8.63, 36.05], [2.14, 7.41, 34.39], [-0.36, 7.41, 31.19], [1.17, 6.18, 29.5], [0.58, 8.62, 28.97], [2.11, 7.42, 27.27], [2.76, 4.99, 38.33], [-3.17, 13.47, 36.66], [3.71, 6.21, 36.05], [-2.24, 14.67, 34.39], [2.76, 4.99, 31.14], [-3.21, 13.43, 29.48], [3.69, 6.23, 28.91], [-2.22, 14.7, 27.31], [-2.24, 4.99, 38.33], [-0.67, 3.78, 36.66], [-1.29, 6.21, 36.05], [0.26, 4.99, 34.39], [-2.25, 5.0, 31.24], [-0.68, 3.8, 29.56], [-1.33, 6.18, 28.95], [0.22, 5.0, 27.24], [0.88, 2.57, 38.33], [-5.05, 11.05, 36.66], [1.84, 3.79, 36.05], [-4.12, 12.25, 34.39], [0.89, 2.55, 31.16], [-5.07, 11.03, 29.47], [1.8, 3.76, 28.86], [-4.11, 12.25, 27.21], [-3.49, 9.83, 38.33], [-1.92, 8.63, 36.66], [-2.54, 11.05, 36.05], [-0.99, 9.83, 34.39], [-3.51, 9.85, 31.16], [-1.98, 8.56, 29.54], [-2.57, 11.03, 28.91], [-0.97, 9.81, 27.32], [3.38, 12.25, 38.33], [4.96, 11.05, 36.66], [4.34, 13.47, 36.05], [-1.62, 2.57, 34.39], [3.37, 12.27, 31.25], [4.91, 11.05, 29.56], [4.31, 13.49, 29.01], [-1.68, 2.59, 27.33], [6.51, 9.83, 38.33], [0.58, 18.31, 36.66], [-0.04, 1.37, 36.05], [-5.99, 9.83, 34.39], [6.5, 9.84, 31.17], [0.54, 18.29, 29.5], [-0.06, 1.36, 28.91], [-6.01, 9.84, 27.22], [-5.37, 7.41, 38.33], [-3.8, 6.2, 36.66], [-4.41, 8.63, 36.05], [-2.87, 7.41, 34.39], [-5.38, 7.43, 31.17], [-3.8, 6.21, 29.54], [-4.47, 8.6, 28.9], [-2.86, 7.4, 27.27], [1.51, 9.83, 38.33], [3.08, 8.63, 36.66], [2.46, 11.05, 36.05], [4.01, 9.83, 34.39], [1.48, 9.84, 31.22], [3.07, 8.66, 29.55], [2.43, 11.08, 28.99], [3.93, 9.86, 27.28], [4.63, 7.41, 38.33], [-1.29, 15.89, 36.66], [5.59, 8.63, 36.05], [-0.37, 17.09, 34.39], [4.63, 7.41, 31.16], [-1.25, 15.97, 29.5], [5.57, 8.66, 28.87], [-0.36, 17.12, 27.19], [0.26, 14.67, 38.33], [1.83, 13.47, 36.66], [1.21, 15.89, 36.05], [2.76, 14.67, 34.39], [0.25, 14.7, 31.17], [1.84, 13.5, 29.55], [1.21, 15.92, 28.88], [2.78, 14.66, 27.26], [-1.62, 12.25, 38.33], [-0.04, 11.05, 36.66], [-0.66, 13.47, 36.05], [0.88, 12.25, 34.39], [-1.63, 12.27, 31.16], [-0.04, 11.08, 29.53], [-0.66, 13.49, 28.93], [0.92, 12.27, 27.29]], "largest_force_eV_per_A": 0.023}, "notes_on_the_results": {"known_limit": "Against measurements of liquid metals on crystals with a gap, this method's works of separation did worse than predicting no change. They are those of ideal, clean faces, and can be many times the measured ones, above all on diamond, SiC and nitrides. "}, "run_times": ["structure search with the learned potential PET-MAD and D3 (288 atoms): 929 s on 16 vCPUs (AMD EPYC).", "r²SCAN+rVV10 potentials and edges of a bulk crystal in our DFT code (32 atoms): 19 s on 16 vCPUs (Intel Xeon).", "HSE06 band edges of a bulk crystal in our DFT code (32 atoms): 12 s on 60 vCPUs (AMD EPYC).", "r²SCAN+rVV10 relaxation of a slab in our DFT code, 3 runs (96 to 288 atoms): 152 to 2,845 s each on 16 vCPUs (AMD EPYC, Intel Xeon).", "r²SCAN+rVV10 single point of a slab in our DFT code, 2 runs (192 to 288 atoms): 241 to 940 s each on 60 vCPUs (Intel Xeon).", "r²SCAN+rVV10 single point of a slab in our DFT code (96 atoms): 207 s on 16 vCPUs (AMD EPYC)."]}